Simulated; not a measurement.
{"material": "Fm-3m Mg₂Sn(111) on C2/c Nb₂O₅(100)", "family": "junctions of semiconductors and insulators", "design": {"substrate": "Nb2O5", "film": "Mg2Sn", "fit": 1}, "method": "One abrupt interface between two stoichiometric slabs in vacuum, at 0 K, with the film strained to the substrate. Indices are on the axes of each space group's standard setting. Each crystal was relaxed beforehand in r²SCAN+rVV10 in VASP. The learned potential PET-MAD ranked its faces and endings, and with D3 chose the arrangement, and but for magnetic metals and some other magnets set the film's thinning and inner displacements and each slab's far face, which DFT holds as they are. r²SCAN+rVV10 in our DFT code (PAW, 480 eV, dipole correction) relaxed up to 6 Å on each side of the interface, and the same atoms of each slab alone, for up to three pairs of endings. The values are those of the pair with the highest work of separation less the cost of its two cuts, which is the potential's less what the bare slabs gain in DFT. Band edges are those of the unstrained bulk crystals in HSE06, plus any spin–orbit shift from r²SCAN in VASP, lined up by the atoms' potentials in each slab's middle, and followed to the interface along any field there.", "check_against_measurements": {"summary": "The valence offsets were compared with published measurements on 103 pairs, whatever face was measured, and the conduction offsets on 40, many of them derived from measured gaps. They were 0.91 and 0.93 eV off (root mean square). Half of the valence offsets were within 0.38 eV, but 19 missed by over 1 eV, and the worst by 3.9 eV. Sorted afterwards, those with a face that is said to be made neutral by a partly filled plane, or with a warning of a field, did no better than predicting no change, and those with a gap of over 6 eV were about 1.2 eV off. The work and the dipole are unchecked. About a fifth of the library was added after this comparison: most of its magnets, ordered alloys and semimetals, every crystal of over 24 atoms, and those with Pr, Nd or a noble gas.", "properties": {"valence offset": {"bar": "missed, with a mean error in a change of 0.92 eV, against a bar of 0.35 and 1.76 for predicting no change", "least_change_taken_as_resolved": "0.95 eV"}, "conduction offset": {"bar": "missed, with a mean error in a change of 0.70 eV, against a bar of 0.35 and 1.42 for predicting no change", "least_change_taken_as_resolved": "0.95 eV"}}}, "known_limit": "Our DFT code often warns that a k-mesh, which is shifted off Γ, lacks the crystal's symmetry. For 107 bulk crystals with that warning, the HSE06 gaps were within 0.1 eV of VASP's. Its effect on the slabs is untested.", "warnings": ["Nothing tests how far the two crystals would react in time, or whether this interface could be grown. Other faces, endings or oxygen contents can give very different values."], "caution": "Some of these results are doubtful; see the notes after them.", "substrate": {"formula": "Nb2O5", "space_group": "C2/c", "lattice_lengths_A": [12.77, 4.868, 5.545], "face": "(100)", "cells_in_the_ending": 1, "outer_planes_before_relaxing": "O₂, Nb₂ at 0.8 Å, O₂ at 1.2 Å, O₂ at 2.5 Å", "on_the_relaxed_bare_face": "each element's outermost atom lies at a depth of 0.0 Å for O and 0.8 Å for Nb", "hse06_gap_eV": 4.11, "r2scan_rvv10_gap_without_spin_orbit_coupling_eV": 3.09, "spin_orbit_coupling_included": true, "bare_ionisation_energy_eV": 8.77, "bare_electron_affinity_eV": 4.67}, "film": {"formula": "Mg2Sn", "space_group": "Fm-3m", "lattice_lengths_A": [6.737, 6.737, 6.737], "face": "(111)", "cells_in_the_ending": 1, "outer_planes_before_relaxing": "Mg, Sn at 1.0 Å, Mg at 1.9 Å", "on_the_relaxed_bare_face": "each element's outermost atom lies at a depth of 0.0 Å for Mg and 0.6 Å for Sn", "note": "The lattice lengths are the unstrained crystal's, and the bare levels the strained film's.", "hse06_gap_eV": 0.04, "r2scan_rvv10_gap_without_spin_orbit_coupling_eV": 0.2, "spin_orbit_coupling_included": true, "bare_ionisation_energy_eV": 3.34, "bare_electron_affinity_eV": 3.3}, "fit": "4 cells of Mg₂Sn(111) on 3 of Nb₂O₅(100), with [10-1] along [010], in 81.0 Å² and 198 atoms; the film is strained by +2.2% and +0.8% in the plane and −0.5% along its normal", "values": {"valence_offset_eV": 4.17, "conduction_offset_eV": 0.11, "work_of_separation_J_per_m2": 0.97, "shortest_distance_across_A": 2.01, "interface_dipole_eV": -1.26, "alignment": "a broken gap (type III), with the lower conduction edge in Nb₂O₅ and the higher valence edge in Mg₂Sn"}, "standard_errors": {"valence_offset_eV": 0.2, "conduction_offset_eV": 0.2, "interface_dipole_eV": 0.2}, "definitions": {"valence_offset_eV": "The film's valence edge less the substrate's.", "conduction_offset_eV": "The film's conduction edge less the substrate's.", "work_of_separation_J_per_m2": "The energy to part the interface into two relaxed slabs, with the film still strained.", "shortest_distance_across_A": "The shortest distance between an atom of the substrate and one of the film.", "interface_dipole_eV": "How far joining raises the film's levels against the substrate's, from where a common vacuum level puts them.", "standard_errors": "Rough allowances for tied endings, a field in a slab, charge in r²SCAN's bands or a semimetal's gap on the k-mesh. They aren't statistical, and leave out the method's own error."}, "search": ["the learned potential PET-MAD, with D3's dispersion, relaxed 32 placings, and has a work of separation of 1.17 J/m² for this one", "Nb₂O₅ ends, before relaxing and in one cell of its face, in O₂, Nb₂ at 0.8 Å, O₂ at 1.2 Å, O₂ at 2.5 Å", "Mg₂Sn ends, before relaxing and in one cell of its face, in Mg, Sn at 1.0 Å, Mg at 1.9 Å"], "other_endings": [], "bonding": "shortest distance across 2.01 Å (Mg–O, the film's atom first); contacts within 1.17 times their covalent radii and 0.7 Å of both atoms' shortest: Mg–O 9.9 per nm² at 2.01–2.16 Å, Sn–Nb 1.2 per nm² at 3.53 Å", "structure": {"cell_A": [[4.868, 0.0, 0.0], [0.0, 16.634, 0.0], [0.0, 0.0, 53.76]], "symbols": "O O Nb Nb O O O O O O Nb Nb O O O O Nb Nb O O O O O O Nb Nb O O O O Nb Nb O O O O O O Nb Nb O O O O Nb Nb O O O O O O Nb Nb O O O O Nb Nb O O O O O O Nb Nb O O O O Nb Nb O O O O O O Nb Nb O O O O Nb Nb O O O O O O Nb Nb O O O O Nb Nb O O O O O O Nb Nb O O O O Nb Nb O O O O O O Nb Nb O O Mg Sn Mg Mg Sn Mg Mg Sn Mg Mg Sn Mg Mg Sn Mg Mg Sn Mg Mg Sn Mg Mg Sn Mg Mg Sn Mg Mg Sn Mg Mg Sn Mg Mg Sn Mg Mg Sn Mg Mg Sn Mg Mg Sn Mg Mg Sn Mg Mg Sn Mg Mg Sn Mg Mg Sn Mg Mg Sn Mg Mg Sn Mg Mg Sn Mg Mg Sn Mg Mg Sn Mg", "substrate_atoms": 126, "positions_from_the_learned_potential_A": [[0.14, 5.12, 6.65], [4.73, 2.35, 6.65], [1.08, 3.54, 7.45], [3.78, 0.77, 7.45], [2.33, 2.12, 7.43], [2.54, 4.9, 7.43], [4.35, 0.87, 9.24], [0.51, 3.64, 9.24], [2.71, 2.78, 10.58], [2.15, 5.55, 10.58], [3.68, 1.32, 10.98], [1.18, 4.09, 10.98], [4.52, 4.97, 11.78], [0.35, 2.2, 11.78], [2.79, 1.14, 12.88], [2.08, 3.91, 12.88], [3.61, 4.81, 13.69], [1.26, 2.03, 13.69], [4.59, 3.34, 14.07], [0.28, 0.57, 14.07], [1.95, 2.5, 15.41], [2.92, 5.27, 15.41], [0.28, 4.43, 16.75], [4.59, 1.66, 16.75], [1.26, 2.97, 17.13], [3.61, 0.19, 17.13], [2.08, 1.09, 17.95], [2.79, 3.86, 17.95], [0.35, 2.79, 19.07], [4.52, 0.02, 19.08], [1.21, 0.9, 19.78], [3.66, 3.68, 19.79], [2.15, 5.0, 20.29], [2.72, 2.22, 20.28], [4.4, 4.17, 21.57], [0.54, 1.34, 21.61], [2.67, 0.3, 23.75], [2.35, 3.0, 23.28], [3.72, 4.35, 23.26], [1.19, 1.47, 23.31], [4.8, 2.63, 24.28], [0.22, 5.28, 24.25], [0.14, 10.67, 6.65], [4.73, 7.89, 6.65], [1.08, 9.08, 7.45], [3.78, 6.31, 7.45], [2.33, 7.67, 7.43], [2.54, 10.44, 7.43], [4.35, 6.41, 9.24], [0.51, 9.19, 9.24], [2.71, 8.32, 10.58], [2.15, 11.09, 10.58], [3.68, 6.86, 10.98], [1.18, 9.64, 10.98], [4.52, 10.52, 11.78], [0.35, 7.74, 11.78], [2.79, 6.69, 12.88], [2.08, 9.46, 12.88], [3.61, 10.35, 13.69], [1.26, 7.58, 13.69], [4.59, 8.89, 14.07], [0.28, 6.12, 14.07], [1.95, 8.04, 15.41], [2.92, 10.82, 15.41], [0.28, 9.97, 16.75], [4.59, 7.2, 16.75], [1.26, 8.51, 17.13], [3.61, 5.74, 17.13], [2.08, 6.63, 17.95], [2.79, 9.4, 17.95], [0.34, 8.34, 19.1], [4.52, 5.59, 19.08], [1.19, 6.46, 19.86], [3.65, 9.21, 19.81], [2.13, 10.53, 20.28], [2.71, 7.76, 20.29], [4.33, 9.64, 21.66], [0.55, 6.9, 21.73], [2.61, 5.86, 23.34], [2.16, 8.65, 23.5], [3.76, 9.89, 23.37], [1.06, 7.11, 23.49], [4.48, 8.23, 24.28], [0.15, 11.16, 24.15], [0.14, 16.21, 6.65], [4.73, 13.44, 6.65], [1.08, 14.63, 7.45], [3.78, 11.86, 7.45], [2.33, 13.21, 7.43], [2.54, 15.99, 7.43], [4.35, 11.96, 9.24], [0.51, 14.73, 9.24], [2.71, 13.87, 10.58], [2.15, 0.01, 10.58], [3.68, 12.41, 10.98], [1.18, 15.18, 10.98], [4.52, 16.06, 11.78], [0.35, 13.29, 11.78], [2.79, 12.23, 12.88], [2.08, 15.0, 12.88], [3.61, 15.89, 13.69], [1.26, 13.12, 13.69], [4.59, 14.43, 14.07], [0.28, 11.66, 14.07], [1.95, 13.59, 15.41], [2.92, 16.36, 15.41], [0.28, 15.52, 16.75], [4.59, 12.75, 16.75], [1.26, 14.06, 17.13], [3.61, 11.28, 17.13], [2.08, 12.18, 17.95], [2.79, 14.95, 17.95], [0.34, 13.89, 19.06], [4.5, 11.1, 19.06], [1.2, 11.97, 19.75], [3.65, 14.76, 19.8], [2.16, 16.08, 20.28], [2.69, 13.31, 20.28], [4.35, 15.23, 21.65], [0.38, 12.49, 21.48], [2.57, 11.39, 23.08], [2.2, 14.2, 23.23], [3.81, 15.25, 23.38], [1.14, 12.6, 23.12], [4.66, 13.7, 24.18], [0.18, 16.58, 24.15], [2.92, 2.82, 47.11], [0.49, 4.2, 46.51], [2.93, 5.59, 45.43], [0.5, 4.2, 43.53], [2.93, 5.59, 42.54], [2.93, 2.81, 41.58], [2.93, 5.59, 39.63], [2.93, 2.81, 38.67], [0.49, 4.2, 37.71], [2.93, 2.82, 35.76], [0.49, 4.2, 34.8], [2.93, 5.58, 33.84], [0.49, 4.2, 31.89], [2.93, 5.59, 30.93], [2.91, 2.81, 29.95], [3.21, 5.54, 27.98], [2.86, 2.87, 27.13], [0.59, 4.05, 25.8], [0.49, 6.98, 47.11], [2.92, 8.36, 46.51], [0.5, 9.75, 45.43], [2.93, 8.36, 43.53], [0.49, 9.74, 42.54], [0.49, 6.97, 41.58], [0.49, 9.75, 39.63], [0.49, 6.97, 38.67], [2.93, 8.35, 37.71], [0.49, 6.97, 35.76], [2.93, 8.36, 34.8], [0.49, 9.74, 33.84], [2.93, 8.36, 31.89], [0.49, 9.74, 30.93], [0.58, 6.99, 29.93], [0.35, 9.71, 27.97], [0.85, 6.93, 27.09], [3.32, 8.11, 25.96], [2.92, 11.14, 47.11], [0.49, 12.52, 46.51], [2.93, 13.91, 45.43], [0.5, 12.52, 43.53], [2.93, 13.9, 42.54], [2.93, 11.13, 41.58], [2.93, 13.91, 39.63], [2.93, 11.13, 38.67], [0.49, 12.51, 37.71], [2.93, 11.13, 35.76], [0.49, 12.52, 34.8], [2.93, 13.9, 33.84], [0.49, 12.52, 31.89], [2.93, 13.9, 30.93], [2.9, 11.11, 29.82], [2.5, 13.84, 27.83], [2.67, 10.95, 26.91], [4.73, 12.48, 25.86], [0.49, 15.3, 47.11], [2.92, 0.04, 46.51], [0.5, 1.43, 45.43], [2.93, 0.05, 43.53], [0.49, 1.43, 42.54], [0.49, 15.29, 41.58], [0.49, 1.43, 39.63], [0.49, 15.29, 38.67], [2.93, 0.04, 37.71], [0.49, 15.29, 35.76], [2.93, 0.04, 34.8], [0.49, 1.42, 33.84], [2.93, 0.04, 31.89], [0.49, 1.43, 30.93], [0.46, 15.28, 29.97], [0.52, 1.38, 28.02], [0.05, 15.27, 27.16], [3.79, 1.08, 25.25]], "relaxed_positions_A": [[0.14, 5.12, 6.65], [4.73, 2.35, 6.65], [1.08, 3.54, 7.45], [3.78, 0.77, 7.45], [2.33, 2.12, 7.43], [2.54, 4.9, 7.43], [4.35, 0.87, 9.24], [0.51, 3.64, 9.24], [2.71, 2.78, 10.58], [2.15, 5.55, 10.58], [3.68, 1.32, 10.98], [1.18, 4.09, 10.98], [4.52, 4.97, 11.78], [0.35, 2.2, 11.78], [2.79, 1.14, 12.88], [2.08, 3.91, 12.88], [3.61, 4.81, 13.69], [1.26, 2.03, 13.69], [4.59, 3.34, 14.07], [0.28, 0.57, 14.07], [1.95, 2.5, 15.41], [2.92, 5.27, 15.41], [0.28, 4.43, 16.75], [4.59, 1.66, 16.75], [1.26, 2.97, 17.13], [3.61, 0.19, 17.13], [2.08, 1.09, 17.95], [2.79, 3.86, 17.95], [0.36, 2.8, 19.05], [4.52, 0.04, 19.06], [1.2, 0.94, 19.81], [3.68, 3.72, 19.82], [2.18, 5.03, 20.27], [2.71, 2.25, 20.26], [4.41, 4.16, 21.57], [0.55, 1.34, 21.61], [2.7, 0.31, 23.76], [2.39, 3.01, 23.32], [3.7, 4.4, 23.27], [1.22, 1.48, 23.33], [4.86, 2.61, 24.32], [0.2, 5.28, 24.26], [0.14, 10.67, 6.65], [4.73, 7.89, 6.65], [1.08, 9.08, 7.45], [3.78, 6.31, 7.45], [2.33, 7.67, 7.43], [2.54, 10.44, 7.43], [4.35, 6.41, 9.24], [0.51, 9.19, 9.24], [2.71, 8.32, 10.58], [2.15, 11.09, 10.58], [3.68, 6.86, 10.98], [1.18, 9.64, 10.98], [4.52, 10.52, 11.78], [0.35, 7.74, 11.78], [2.79, 6.69, 12.88], [2.08, 9.46, 12.88], [3.61, 10.35, 13.69], [1.26, 7.58, 13.69], [4.59, 8.89, 14.07], [0.28, 6.12, 14.07], [1.95, 8.04, 15.41], [2.92, 10.82, 15.41], [0.28, 9.97, 16.75], [4.59, 7.2, 16.75], [1.26, 8.51, 17.13], [3.61, 5.74, 17.13], [2.08, 6.63, 17.95], [2.79, 9.4, 17.95], [0.35, 8.35, 19.06], [4.53, 5.59, 19.06], [1.17, 6.5, 19.91], [3.68, 9.25, 19.85], [2.15, 10.56, 20.26], [2.69, 7.8, 20.27], [4.34, 9.61, 21.67], [0.56, 6.88, 21.74], [2.6, 5.88, 23.33], [2.16, 8.66, 23.65], [3.77, 9.92, 23.41], [1.04, 7.15, 23.54], [4.48, 8.22, 24.3], [0.16, 11.17, 24.17], [0.14, 16.21, 6.65], [4.73, 13.44, 6.65], [1.08, 14.63, 7.45], [3.78, 11.86, 7.45], [2.33, 13.21, 7.43], [2.54, 15.99, 7.43], [4.35, 11.96, 9.24], [0.51, 14.73, 9.24], [2.71, 13.87, 10.58], [2.15, 0.01, 10.58], [3.68, 12.41, 10.98], [1.18, 15.18, 10.98], [4.52, 16.06, 11.78], [0.35, 13.29, 11.78], [2.79, 12.23, 12.88], [2.08, 15.0, 12.88], [3.61, 15.89, 13.69], [1.26, 13.12, 13.69], [4.59, 14.43, 14.07], [0.28, 11.66, 14.07], [1.95, 13.59, 15.41], [2.92, 16.36, 15.41], [0.28, 15.52, 16.75], [4.59, 12.75, 16.75], [1.26, 14.06, 17.13], [3.61, 11.28, 17.13], [2.08, 12.18, 17.95], [2.79, 14.95, 17.95], [0.34, 13.9, 19.03], [4.51, 11.11, 19.04], [1.19, 12.02, 19.78], [3.67, 14.8, 19.83], [2.17, 16.11, 20.26], [2.68, 13.35, 20.27], [4.35, 15.22, 21.65], [0.37, 12.47, 21.51], [2.57, 11.38, 23.05], [2.23, 14.21, 23.26], [3.83, 15.25, 23.41], [1.17, 12.62, 23.14], [4.7, 13.72, 24.22], [0.22, 16.58, 24.14], [2.91, 2.86, 47.11], [0.48, 4.24, 46.5], [2.92, 5.62, 45.42], [0.48, 4.24, 43.53], [2.92, 5.62, 42.54], [2.92, 2.84, 41.58], [2.92, 5.62, 39.62], [2.92, 2.85, 38.67], [0.48, 4.23, 37.71], [2.92, 2.85, 35.75], [0.48, 4.23, 34.8], [2.92, 5.62, 33.84], [0.48, 4.24, 31.89], [2.92, 5.62, 30.93], [2.91, 2.85, 29.97], [3.16, 5.62, 27.98], [2.87, 2.91, 27.13], [0.58, 4.03, 25.79], [0.48, 7.02, 47.11], [2.91, 8.4, 46.5], [0.49, 9.78, 45.42], [2.92, 8.4, 43.53], [0.48, 9.78, 42.54], [0.48, 7.0, 41.58], [0.48, 9.78, 39.62], [0.48, 7.01, 38.67], [2.92, 8.39, 37.71], [0.48, 7.01, 35.75], [2.92, 8.39, 34.8], [0.48, 9.78, 33.84], [2.92, 8.39, 31.89], [0.48, 9.78, 30.93], [0.57, 7.0, 29.94], [0.28, 9.73, 27.97], [0.79, 6.95, 27.06], [3.21, 8.11, 25.88], [2.91, 11.17, 47.11], [0.48, 12.55, 46.5], [2.92, 13.94, 45.42], [0.48, 12.56, 43.53], [2.92, 13.94, 42.54], [2.92, 11.16, 41.58], [2.92, 13.94, 39.62], [2.92, 11.16, 38.67], [0.48, 12.55, 37.71], [2.92, 11.17, 35.75], [0.48, 12.55, 34.8], [2.92, 13.93, 33.84], [0.48, 12.55, 31.89], [2.92, 13.94, 30.93], [2.88, 11.12, 29.83], [2.42, 13.84, 27.83], [2.6, 10.97, 26.89], [4.73, 12.47, 25.87], [0.48, 15.33, 47.11], [2.91, 0.08, 46.5], [0.49, 1.46, 45.42], [2.92, 0.08, 43.53], [0.48, 1.46, 42.54], [0.48, 15.32, 41.58], [0.48, 1.46, 39.62], [0.48, 15.32, 38.67], [2.92, 0.07, 37.71], [0.48, 15.33, 35.75], [2.92, 0.08, 34.8], [0.48, 1.46, 33.84], [2.92, 0.08, 31.89], [0.48, 1.46, 30.93], [0.46, 15.32, 30.0], [0.49, 1.44, 28.04], [-0.02, 15.3, 27.19], [3.85, 1.07, 25.27]], "largest_force_eV_per_A": 0.038}, "notes_on_the_results": {"warnings": ["The slab of Nb₂O₅ carries a field, by which its levels are put 0.21 eV lower at the interface than in its middle. The values are less sure for that.", "Alone, the slab of Nb₂O₅ has states deep in its gap, as a face that isn't fully reconstructed does. Its bare levels, the dipole and the work may therefore be far from a real surface's, and so may the line-up where the crystals hardly bond.", "r²SCAN all but closes Mg₂Sn's gap, so its edges are less sure.", "In r²SCAN's narrower gaps the two crystals' bands overlap, so charge that passes between them may make the offsets too small.", "The joined cell has rearranged, moving an atom of Mg in Mg₂Sn by 1.6 Å, and another search could end elsewhere."]}, "run_times": ["structure search with the learned potential PET-MAD and D3 (198 atoms): 526 s on 16 vCPUs (AMD EPYC).", "r²SCAN+rVV10 potentials and edges of a bulk crystal in our DFT code, 2 runs (3 to 14 atoms): 4 to 8 s each on 16 vCPUs (AMD EPYC, Intel Xeon).", "HSE06 band edges of a bulk crystal in our DFT code, 2 runs (3 to 14 atoms): 6 to 19 s each on 16 vCPUs (AMD EPYC, Intel Xeon).", "r²SCAN+rVV10 relaxation of a slab in our DFT code, 3 runs (72 to 198 atoms): 47 to 953 s each on 16 vCPUs (AMD EPYC).", "r²SCAN+rVV10 single point of a slab in our DFT code, 3 runs (72 to 198 atoms): 53 to 370 s each on 16 vCPUs (AMD EPYC, Intel Xeon)."]}